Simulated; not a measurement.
{"film": "amorphous In–Ga–Zn oxide (In:Ga:Zn = 3:1:2)", "defect": "one F in place of an O", "series": "F atoms in place of O in amorphous In–Ga–Zn oxide (In:Ga:Zn = 3:1:2), from site to site", "method": "Plane-wave PAW DFT in our DFT code, at the one k-point (¼, ¼, ¼) and at the film's own fixed lattice. r²SCAN found the structures, with the middle of a smooth cutoff at 330 eV in the searches and then at 540 eV. HSE06, DD-PBE0 and HISS are single points at those structures, at 510 eV. DD-PBE0 has 1/ε∞ = 0.26 of exact exchange, by the film's calculated ε∞, and HISS is a double range-separated hybrid. An even number of electrons was relaxed without spin, and then tested for a lower magnetic state in r²SCAN, but not in the hybrids. \"HSE06, relaxed\" is no single point, but has each structure converged again in HSE06. At each charge DFT relaxed starting structures about the site. Where a first round of those gave a form of the wanted sort, with an even number of electrons, a learned potential proposed more. The lowest form of that sort was taken, which needn't be the lowest in the cell. Where hops were searched, it then settled, step by step, into any lower minimum that it reaches with its charge kept, either over less than 0.2 eV or, if that minimum is no hop away, by a way no higher than its lowest hop. The film wasn't annealed about it. At +1 it's the ion F⁻ at the chosen O's site, or within 2.5 Å of it. At −1, r²SCAN searched for a form that traps two further electrons on metals, of which one lies within 4.2 Å of that site or of the ion. Where there is none, or the level (+1/−1) lies over the conduction edge, it's a shallow donor as far as this search shows, and any such trap is at most metastable. Its starts had the ion at or beside its site, so that form and level are for an ion that has had no time to diffuse away. Parting into a neutral vacancy and a distant ion is often lower, and is estimated apart, where both were calculated. That adds the vacancy's formation energy to that of the added ion that is its cell's lowest in r²SCAN, with no interaction or barrier. Charge 0 wasn't searched, since all three traps of one electron that we tested gave it to the band in a larger cell. A hop moves the defect by over 1.5 Å, or changes which anions are bonded to each other. It keeps its charge all the way, and in r²SCAN has a barrier back of at least 0.15 eV. Ways on which the charge leaves for a band weren't aimed at, and don't count. A move of under 2.5 Å counts only if the ion both loses a metal and gains one. Changing places with an O was hardly searched. A hop may only cross the void that it's in, and leaving that can take several times as much, so the lowest doesn't show how mobile it is. Its hops were aimed at places between the film's atoms. Most leave its own site vacant, though an O may move in. Those by way of a second vacancy, which may be far lower, weren't searched. A hop's barrier is r²SCAN's highest saddle over the start, with no zero-point energy or correction for images. Where it has several, those within 0.1 eV of that one were tested too, and some lower ones, as where its prefactor is large. Its rate adds the waiting time over any of them that lengthens the wait by a quarter or more in some method. An untested one may still be the slowest. A rate is along that one way, and counts no time in any minimum but the start. A hop's end may fall further. A single hop may be undone, so these aren't the activation energies of diffusion. Climbing-image nudged elastic bands (NEBs) ran towards the likeliest neighbouring minima. A saddle was sought at each hump, and any that converged was relaxed down both sides, until saddles, or NEBs with no hump, joined the two ends, or a few rounds had run. The lowest hops found are given, with each sort of end in turn. Rates are from harmonic transition-state theory with quantum modes and no thermal expansion, times Skodje and Truhlar's tunnelling factor for a parabolic barrier. A prefactor is one saddle's rate divided by exp(−barrier/kT), so it includes the zero-point energy, which the barrier leaves out. Every method's rate has r²SCAN's prefactor, in which any other mode within 15 cm⁻¹ of zero counts as 15. The modes are the whole cell's, at the lower cutoff. Structures and charges are r²SCAN's. A way that was still unjoined after a few rounds of NEBs was dropped, unless those put it under every joined hop, in which case more were run. In, Ga and Zn count as bonded to O, F or N within 2.65, 2.35 and 2.5 Å, and to Cl within 0.35 more. Two anions are bonded within 2.1 Å, or 2.3 with Cl. A metal's count of O leaves out an added O₂. Its bond to O is broken or made if it passes that length by 0.15 Å on both sides.", "film's_making": "The film is modelled by 7 cubic, periodic and stoichiometric cells of 168 atoms, with no surface and no hydrogen of their own. A learned potential cooled each from a melt, at 10 K/ps from 1,900 to 700 K, at no pressure. 1 more of this film's cells was dropped for beginning to crystallise. r²SCAN relaxed the cells to zero pressure, though a cube keeps a shear stress of about 1 GPa, and aged them: it put a vacancy (neutral, and +2) or a proton at each O, or a hydride beside each metal atom, relaxed, undid that and relaxed again, and kept any form that was over 0.04 eV lower with no O–O or metal–metal bond. A wider search can still find lower ones. A sputtered or ALD film isn't made so, and its structure may differ.", "known_errors": "At 14 sites of seven such defects in two compositions, r²SCAN's search was repeated with about twice the starts and paths. Two, of F and Cl in an O's place, found lower starts and hadn't ended. Of the others' 14 lowest barriers, eight stayed within 0.05 eV, and six fell, by 3 to 23%, so a lower hop is often missed. Converged again in cells four times as large, in r²SCAN at the lower cutoff, 13 barriers moved by 0.06 eV (root mean square; 4% of their mean), and one of them by about 20%. Another, which moves 26 atoms, didn't converge there. At the same structures, 94 r²SCAN barriers, none of them O₂'s, differed in VASP by 0.05 eV (root mean square; 4% of their mean), and the oxide ion's by 9%. Against the RPA at the same structures, 131 barriers of F, Cl, N₂ and the oxide ion differed by 8% in r²SCAN, 4% in HSE06, 5% in DD-PBE0 and 14% in HISS (root mean squares, over their mean of 1.3 eV). These defects' prefactors weren't tested, and nor was the harmonic approximation.", "lab_check": "We know of no measured barrier or rate that is surely this defect's, so these values are unchecked.", "cell": {"atoms": "In36 Ga12 Zn24 O96", "side_Å": 12.89, "film's_density_g/cm³": 6.19}, "site": "cell 7, site 103 (In4), an O that was chosen at random, apart from its cell's others", "charges": [{"charge": "+1", "start": {"it_is": "a fluoride ion", "its_anions": [{"atom": "F", "its_metals_(and_how_many_O_each_has)": "In at 2.20 Å (5 O), In at 2.31 Å (5 O), In at 2.41 Å (5 O), In at 2.42 Å (5 O)", "Bader_charge_e": -0.8}]}, "search": "18 relaxations at neighbouring places, 21 NEBs and 20 saddles, some of which may be the same", "hops": [{"hop": "F moves to another place", "its_move_Å": 2.58, "its_metals": {"kept": "In2", "lost": "In2", "gained": "In"}, "from_its_site_at_the_start_and_the_end_Å": [0.1, 2.5], "an_O_ends_within_1_Å_of_where_it_was": false, "saddles_on_the_way": 4, "film's_change": {"furthest_move": "F by 2.58 Å", "move_over_0.5_Å": "1 F, 7 O, 1 Zn and 1 In", "bonds_broken": "5 In–O and 4 Zn–O", "bonds_made": "3 In–O and 3 Zn–O"}, "saddle": {"its_unstable_mode_moves_most": "F", "its_anions": [{"atom": "F", "its_metals_(and_how_many_O_each_has)": "In at 2.08 Å (4 O), In at 2.14 Å (4 O)", "Bader_charge_e": -0.8}], "atoms_within_3.5_Å_of_the_moving_F_xyz": "F 0.00 0.00 0.00; In -2.07 -0.13 -0.18; In 2.06 0.21 -0.54; O -1.56 -1.06 1.70; O 0.98 1.11 -2.11; O 2.16 0.02 1.59; O -1.71 0.99 -2.00; O 2.01 -1.70 -1.38; In -0.37 -2.74 1.23; In -0.36 2.72 -1.50; In -0.41 -0.26 -3.23; O -0.23 1.53 2.95; In 1.68 2.04 2.14; Zn -0.12 -0.41 3.43", "imaginary_wavenumber_cm⁻¹": 119}, "end": {"it_is": "a fluoride ion", "its_anions": [{"atom": "F", "its_metals_(and_how_many_O_each_has)": "In at 2.16 Å (4 O), In at 2.43 Å (4 O), In at 2.44 Å (5 O)", "Bader_charge_e": -0.81}]}, "end_over_the_start_eV": {"r²SCAN": 1.28, "HSE06": 1.25, "DD-PBE0": 1.26, "HISS": 1.24, "HSE06, relaxed": 1.28}, "barrier_eV": {"r²SCAN": 1.61, "HSE06": 1.6, "DD-PBE0": 1.61, "HISS": 1.63, "HSE06, relaxed": 1.63}, "barrier's_range_across_methods": {"eV": 0.03, "percent_of_their_mean": 2}, "zero-point_change_eV": 0.02, "rates": {"100 °C": {"prefactor_THz": 0.87, "log10_of_the_rate_per_second": {"r²SCAN": -9.7, "HSE06": -9.7, "DD-PBE0": -9.8, "HISS": -10.1, "HSE06, relaxed": -10.0}, "range_in_decades": 0.4}, "250 °C": {"prefactor_THz": 0.97, "log10_of_the_rate_per_second": {"r²SCAN": -3.5, "HSE06": -3.4, "DD-PBE0": -3.5, "HISS": -3.7, "HSE06, relaxed": -3.7}, "range_in_decades": 0.3}, "400 °C": {"prefactor_THz": 1.0, "log10_of_the_rate_per_second": {"r²SCAN": 0.0, "HSE06": 0.0, "DD-PBE0": -0.1, "HISS": -0.2, "HSE06, relaxed": -0.2}, "range_in_decades": 0.2}}}], "barriers_of_the_other_hops_that_were_found,_in_r²SCAN_at_the_lower_cutoff_eV": [2.43, 2.64, 2.86, 2.94, 2.95]}], "note_on_the_runs": "A run of rough relaxations has up to four, with the time of all and the steps of the longest.", "run_times": ["rough r²SCAN relaxations of a search, in our DFT code, 5 runs (168 atoms): 500 to 1,650 s each on 4 vCPUs (AMD EPYC, Intel Xeon).", "rough r²SCAN bands, with their saddles and descents, in our DFT code, 21 runs (168 atoms): 661 to 3,642 s each on 4 vCPUs (AMD EPYC, Intel Xeon).", "r²SCAN saddle search and single point, in our DFT code (168 atoms): 520 s on 8 vCPUs (Intel Xeon).", "single points in HSE06, DD-PBE0, HISS, with the search for lower states, in our DFT code, 2 runs (168 atoms): 44 to 58 s each on one H100.", "HSE06 saddle search and single point, in our DFT code (168 atoms): 31 s on one H100.", "r²SCAN relaxation and single point, in our DFT code (168 atoms): 432 s on 8 vCPUs (Intel Xeon).", "HSE06 relaxation and single point, in our DFT code (168 atoms): 24 s on one H100.", "the whole cell's rough r²SCAN force constants, by finite differences, in our DFT code, 2 runs (168 atoms): 205 to 216 s each on one H100."]}